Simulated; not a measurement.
{"property": "structure and energy of a dislocation's core", "host": "AlP", "host_structure": "zinc-blende", "dislocation": "perfect screw dislocation", "burgers_vector": "1/2⟨110⟩, 3.87 Å long", "line": "⟨110⟩", "form": "glide set, reconstructed with a double period", "series": "The perfect screw dislocation by host and by form, and the dislocations of AlP.", "cell": "A periodic cell of 288 atoms, 7.7 Å long along the line, has two straight dislocations of opposite sign. Each lies 19 Å from the nearest other, and the cell was strained to cancel its mean stress, except along the line. They were begun undissociated, and the cell is too small for widely split partials.", "method": "Plane-wave PAW DFT, at 0 K, with no vibrations or spin–orbit coupling. Every run has a cutoff of 330 eV (the middle of its fade, and below the program's default for many elements) and Gaussian smearing of 0.01 eV. r²SCAN relaxed the structures, at its own lattice. The values in HSE06 and a dielectric-dependent r²SCAN hybrid (13.6% exact exchange, which is 1/ε∞ in r²SCAN) are single points on those. Each supercell's energy follows the DFT code's search for lower electronic states, magnetic ones included. Forces are under 0.005 eV/Å on a 1×1×2 k-mesh that is shifted by a quarter step. The final energies and bands are on Γ-centred meshes, of 1×1×6 in r²SCAN, and 1×1×4 in HSE06 and the dielectric-dependent r²SCAN hybrid.", "search": "Classical potentials, fitted to other crystals of this sort or to this one, relaxed 7580 starts from elasticity, some after heating. DFT relaxed 2 of their low or well-known forms. The learned potential PET-MAD then relaxed 320 random leaps from the lowest, and DFT relaxed 1 of its other forms. Only neutral, stoichiometric cells of this period were tried.", "definition": "Energies are for each Å of one dislocation, as the mean of the two. The excess is over the same atoms in the perfect crystal, and depends on this cell. The core's energy is that less the array's anisotropic elastic energy, such that a lone dipole of width d along x has 2 E_core + 2 K ln(d/b). So it depends on the choice of b as the core's radius. The excess volume is the cell's over the crystal's for the same atoms, at the crystal's length along the line. Forms are compared by the core's energy, with r²SCAN's elastic energies in every method.", "known_errors": "This kind of calculation missed its check against measurements. Only 4 of 11 HSE06 level depths were within a factor of 1.5 (median error 61%), and those of partials in CdTe, ZnSe and GaN, which charge each other in these cells, were 680–850% too deep. r²SCAN matched 9 of 11 imaged forms, no better than guessing, missing AlN's edge and GaN's mixed core. Two spacings in CdTe were 1% and 11% too wide. Energies and bond lengths are unchecked. For the lowest forms of 12 partials and Lomer dislocations, a cell with 1.8 times the atoms changed the core's energy by 0.005 eV/Å (2%) on average, and the array's HSE06 gap by 0.05 eV (5%). Split and metallic cores can change several times as much. In 19 random cases, twice as many leaps from another seed found a lower form twice, by up to 0.015 eV/Å (4%), and once missed the first search's, by 0.07 eV/Å (12%). In 58 tests of r²SCAN, PBEsol and RPBE on small cells, these settings gave forces within 0.5% of those at 600 eV with the default cores.", "excess_energy_eV_per_ang": {"r²SCAN": 0.918, "HSE06": 0.905, "dielectric-dependent r²SCAN hybrid": 0.947}, "agreement": "They span 0.042 eV/Å, or 5% of their mean size.", "in_r²SCAN": {"core_energy_eV_per_ang": 0.525, "elastic_energy_eV_per_ang": 0.393, "prefactor_K_eV_per_ang": 0.36, "excess_volume_ang3_per_ang": 1.6, "crystal": {"lattice_ang": {"a": 5.478}, "stiffness_GPa": {"C11": 137, "C12": 67, "C44": 67}}}, "forms": {"energy_over_r²SCAN's_lowest_form_eV_per_ang": {"shuffle set, in the middle of a six-membered ring (rings as seen along the line)": {"r²SCAN": 0.0, "HSE06": 0.0, "dielectric-dependent r²SCAN hybrid": 0.0}, "glide set, reconstructed with a double period": {"r²SCAN": 0.039, "HSE06": 0.036, "dielectric-dependent r²SCAN hybrid": 0.042}}, "agreement": "No method puts another form more than 0.005 eV/Å below r²SCAN's lowest."}, "Kohn_Sham_levels": {"about": "In eV above the perfect crystal's valence edge, as the potential at the atoms farthest from the cores places it, and at the mesh's k-points. Each lowest_empty_level includes any fall that r²SCAN finds on a mesh with 3×3 points across the line, which catches valleys away from Γ. They include the shifts from the array's strain. Where has_gap is false, bands overlap or are partly filled. bands has up to four filled and four empty ones that reach into the gap (in a magnetic cell each is one spin's), each as its lowest and highest level, its filling, and at its end nearest mid-gap its shares within 2.3 bonds of each core (where an even spread gives 0.11).", "r²SCAN": {"crystal's_gap": 1.92, "highest_filled_level": 0.3, "lowest_empty_level": 1.82, "has_gap": true}, "HSE06": {"crystal's_gap": 2.28, "highest_filled_level": 0.34, "lowest_empty_level": 2.2, "has_gap": true, "bands": [[-0.1, 0.12, 1.0, 0.1, 0.1], [-0.09, 0.18, 1.0, 0.14, 0.14], [0.14, 0.29, 1.0, 0.42, 0.43], [0.14, 0.34, 1.0, 0.37, 0.36], [2.2, 2.66, 0.0, 0.23, 0.07]]}, "dielectric-dependent r²SCAN hybrid": {"crystal's_gap": 2.58, "highest_filled_level": 0.34, "lowest_empty_level": 2.49, "has_gap": true}}, "structure_in_r²SCAN": {"about": "z is along the line, and y normal to {111}. The atoms nearest to a core are given as element, x, y and z in Å from its middle, and Löwdin charge in e (less the cell's mean). Atoms count as bonded within 1.2 times the crystal's bond, and like ones that share no unlike neighbour within 1.22 times their covalent radii's sum and 1.4 bonds (1.5 if both lack a neighbour).", "cell_ang": [[20.52, -18.97, 1.94], [19.93, 18.97, -1.94], [0.0, 0.0, 7.75]], "one of the two cores": {"period_ang": 7.75, "in_7.75_ang_of_line": {"rings_of_3_4_5_or_7_atoms": {"5": 4, "7": 8}, "atoms_without_their_four_usual_neighbours": {"Al bonded to 1 Al and 3 P": 2, "P bonded to 3 Al and 1 P": 2}}, "shortest_and_longest_bonds_ang": {"Al–P": [2.32, 2.5], "P–P": [2.31, 2.31], "Al–Al": [2.75, 2.75]}, "least_and_greatest_bond_angle_deg": [91, 127], "least_and_greatest_Voronoi_volume_percent_over_the_crystal's": [-4.3, 10.2], "atoms": ["P 0.54 -0.39 6.57 -0.18", "P 0.54 -0.39 4.26 -0.18", "Al -1.04 0.75 2.92 0.17", "Al -1.06 0.72 0.17 0.17", "Al 2.59 0.51 7.58 0.40", "Al 0.43 -2.63 3.25 0.40", "Al 2.68 0.54 3.92 0.38", "Al 0.43 -2.73 6.91 0.38", "P -3.11 -0.15 3.77 -0.40", "P -0.96 2.97 7.06 -0.40", "P -3.21 -0.20 7.69 -0.38", "P -0.95 3.09 3.14 -0.38", "P 3.63 -0.27 1.84 -0.38", "P 1.52 -3.34 1.24 -0.38", "P 2.45 2.82 0.57 -0.39", "P -1.79 -3.30 2.53 -0.39", "P 2.47 2.87 4.48 -0.39", "P -1.83 -3.34 6.37 -0.39", "P 3.88 -0.31 5.74 -0.39", "Al -3.00 -2.49 4.33 0.40", "Al 1.27 3.69 6.52 0.40", "Al -2.98 -2.52 0.48 0.40", "Al 1.31 3.69 2.63 0.40", "P 1.64 -3.56 5.09 -0.39", "Al -4.24 0.65 5.68 0.39", "Al -2.09 3.77 5.15 0.39", "Al -4.32 0.61 1.84 0.38", "Al -2.09 3.85 1.24 0.38"]}}, "run_times": ["r²SCAN relaxations of a clean dipole's atoms and cell, in the DFT code, 2 runs (288 atoms): 240 to 277 s each on 16 vCPUs (AMD EPYC).", "r²SCAN band edges of a clean dipole, in the DFT code, 2 runs (288 atoms): 32 to 45 s each on 16 vCPUs (AMD EPYC).", "r²SCAN band edges of a clean dipole, in the DFT code (288 atoms): 22 s on one H100.", "r²SCAN single point of a clean dipole, with a search for lower electronic states, in the DFT code (288 atoms): 187 s on 16 vCPUs (AMD EPYC).", "HSE06 single point of a clean dipole, with a search for lower electronic states, in the DFT code (288 atoms): 31 s on one H200.", "dielectric-dependent r²SCAN hybrid single point of a clean dipole, with a search for lower electronic states, in the DFT code (288 atoms): 40 s on one H100.", "a search for other forms of the cores, with the learned potential PET-MAD, 2 runs (288 atoms): 399 to 444 s each on 16 vCPUs (AMD EPYC, Intel Xeon).", "r²SCAN single point of the perfect supercell, with a search for lower electronic states, in the DFT code (288 atoms): 145 s on 16 vCPUs (AMD EPYC).", "HSE06 single point of the perfect supercell, with a search for lower electronic states, in the DFT code (288 atoms): 24 s on one H200.", "dielectric-dependent r²SCAN hybrid single point of the perfect supercell, with a search for lower electronic states, in the DFT code (288 atoms): 34 s on one H200."]}